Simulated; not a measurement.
{"series": "The cleavage of fcc crystals on (1 1 1), with Li on their sites, 1 in 4 cells", "what_changes": "the crystal", "about": "These values are gathered from the members' own records, and the series may have further members that aren't given here. A pair of members is compared in the methods that have both. The methods disagree on it if two put it in opposite orders, each by more than any stated margin, and it's otherwise too close to tell if one is within that margin. Signs are counted likewise. A percentage is null where the mean size is within the margin. Agreement between methods doesn't show that they're right.", "quantities": [{"quantity": "the change in the relaxed work of separation, in eV for each guest", "methods_and_checks": ["The work of separation is the energy to part the crystal at a cut, per unit area, and so is the sum of the two new faces' energies. The rigid one moves the two sides apart with no atom relaxed, and the traction is its slope with the opening. The relaxed work's change for each guest is the guest's energy on the new face less that in the crystal, which is the segregation energy in Rice and Wang's theory of embrittlement. A negative one weakens the crystal. The number of guests is fixed, as in a fast fracture, and every cell is neutral. r²SCAN relaxed a member in VASP 6.6.1 (a patched build), and any other functional is a single point on its structures, strained to its own lattice but for HSE06 and r²SCAN+rVV10. On the cases calculated so far, the main method missed its check against published measurements, most of them taken from abstracts or at second hand: against solutes' measured enthalpies of segregation to elements' surfaces, the sign was right in 63 of 69. The size was off by 85% (0.33 eV) at the median of 30, and typically 1.7 times the measured one, and the order was right in 87% of the pairs whose measurements differ by over 30%."], "members": [{"member": "Al", "r2SCAN": -0.26, "PBEsol": -0.22, "RPBE": -0.19, "r2SCAN+rVV10": -0.29}, {"member": "Cu", "r2SCAN": -0.41, "PBEsol": -0.39, "RPBE": -0.2, "r2SCAN+rVV10": -0.5}, {"member": "Rh", "note": "From either of two starts, a single point for PBEsol's value kept under half the moments of the state that it repeats, so it may be another magnetic state's. From either of two starts, a single point for RPBE's value kept under half the moments of the state that it repeats, so it may be another magnetic state's. r²SCAN gave the host's atoms at the faces moments of up to 0.41 μB, though the crystal isn't a magnet. It tends to overstate metals' magnetism.", "r2SCAN": -0.36, "PBEsol": -0.45, "RPBE": -0.31, "r2SCAN+rVV10": -0.49}, {"member": "Ir", "r2SCAN": 0.01, "PBEsol": -0.07, "RPBE": 0.02, "r2SCAN+rVV10": -0.13}], "agreement": {"margin": 0.03, "all methods": {"on_each_member's_sign": {"agree": 3, "disagree": 0, "too_close_to_tell": 1}, "on_each_pair's_order": {"agree": 4, "disagree": 1, "too_close_to_tell": 1}}, "PBEsol against r2SCAN": {"on_each_member's_sign": {"agree": 3, "disagree": 0, "too_close_to_tell": 1}, "on_each_pair's_order": {"agree": 5, "disagree": 1}, "mean_difference": -0.0275, "mean_absolute_difference_as_percent_of_the_mean_size": 22.1, "mean_absolute_difference_in_changes_between_members_as_percent_of_their_mean_size": 36.0}, "RPBE against r2SCAN": {"on_each_member's_sign": {"agree": 3, "disagree": 0, "too_close_to_tell": 1}, "on_each_pair's_order": {"agree": 4, "disagree": 1, "too_close_to_tell": 1}, "mean_difference": 0.085, "mean_absolute_difference_as_percent_of_the_mean_size": 32.7, "mean_absolute_difference_in_changes_between_members_as_percent_of_their_mean_size": 45.6}, "r2SCAN+rVV10 against r2SCAN": {"on_each_member's_sign": {"agree": 3, "disagree": 0, "too_close_to_tell": 1}, "on_each_pair's_order": {"agree": 5, "disagree": 0, "too_close_to_tell": 1}, "mean_difference": -0.0975, "mean_absolute_difference_as_percent_of_the_mean_size": 37.5, "mean_absolute_difference_in_changes_between_members_as_percent_of_their_mean_size": 27.2}}}, {"quantity": "the change in the peak of the rigid traction, in per cent", "methods_and_checks": ["The work of separation is the energy to part the crystal at a cut, per unit area, and so is the sum of the two new faces' energies. The rigid one moves the two sides apart with no atom relaxed, and the traction is its slope with the opening. The relaxed work's change for each guest is the guest's energy on the new face less that in the crystal, which is the segregation energy in Rice and Wang's theory of embrittlement. A negative one weakens the crystal. The number of guests is fixed, as in a fast fracture, and every cell is neutral. r²SCAN relaxed a member in VASP 6.6.1 (a patched build), and any other functional is a single point on its structures, strained to its own lattice but for HSE06 and r²SCAN+rVV10. On the cases calculated so far, the main method missed its check against published measurements, most of them taken from abstracts or at second hand: against solutes' measured enthalpies of segregation to elements' surfaces, the sign was right in 63 of 69. The size was off by 85% (0.33 eV) at the median of 30, and typically 1.7 times the measured one, and the order was right in 87% of the pairs whose measurements differ by over 30%."], "members": [{"member": "Al", "r2SCAN": -7.5, "PBEsol": -3.8, "RPBE": -4.5, "r2SCAN+rVV10": -7.2}, {"member": "Cu", "r2SCAN": -7.5, "PBEsol": -7.4, "RPBE": -6.9, "r2SCAN+rVV10": -7.9}, {"member": "Rh", "note": "From either of two starts, a single point for PBEsol's value kept under half the moments of the state that it repeats, so it may be another magnetic state's. From either of two starts, a single point for RPBE's value kept under half the moments of the state that it repeats, so it may be another magnetic state's. r²SCAN gave the host's atoms at the faces moments of up to 0.41 μB, though the crystal isn't a magnet. It tends to overstate metals' magnetism.", "r2SCAN": -7.6, "PBEsol": -9.1, "RPBE": -9.0, "r2SCAN+rVV10": -8.0}, {"member": "Ir", "r2SCAN": -4.2, "PBEsol": -5.4, "RPBE": -5.1, "r2SCAN+rVV10": -4.6}], "agreement": {"margin": 1.0, "all methods": {"on_each_member's_sign": {"agree": 4, "disagree": 0}, "on_each_pair's_order": {"agree": 2, "disagree": 1, "too_close_to_tell": 3}}, "PBEsol against r2SCAN": {"on_each_member's_sign": {"agree": 4, "disagree": 0}, "on_each_pair's_order": {"agree": 2, "disagree": 1, "too_close_to_tell": 3}, "mean_difference": 0.275, "mean_absolute_difference_as_percent_of_the_mean_size": 24.3, "mean_absolute_difference_in_changes_between_members_as_percent_of_their_mean_size": 165.7}, "RPBE against r2SCAN": {"on_each_member's_sign": {"agree": 4, "disagree": 0}, "on_each_pair's_order": {"agree": 2, "disagree": 0, "too_close_to_tell": 4}, "mean_difference": 0.325, "mean_absolute_difference_as_percent_of_the_mean_size": 22.0, "mean_absolute_difference_in_changes_between_members_as_percent_of_their_mean_size": 144.1}, "r2SCAN+rVV10 against r2SCAN": {"on_each_member's_sign": {"agree": 4, "disagree": 0}, "on_each_pair's_order": {"agree": 3, "disagree": 0, "too_close_to_tell": 3}, "mean_difference": -0.225, "mean_absolute_difference_as_percent_of_the_mean_size": 5.6, "mean_absolute_difference_in_changes_between_members_as_percent_of_their_mean_size": 20.6}}}]}